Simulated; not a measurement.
{"property": "energy of slip along a plane", "host": "InAs", "host_structure": "zinc-blende", "slip": "slip by 1/6[1 1 -2] on (1 1 1), in the glide set", "condition": "+3% of normal strain", "series": ["The slip by 1/6[1 1 -2] on (1 1 1), in the glide set in zinc-blende InAs, by normal strain"], "definition": "It's the generalised stacking-fault energy: the excess over the perfect crystal, for each unit of area, as the crystal above a plane slips on that below. Its highest value is the unstable fault energy, and isn't a dislocation's Peierls barrier. On the straight path the atoms and the cell relax only along the normal. No atom relaxes along the vector, and the plane keeps its smallest cell, so a lower route may exist. The strain lies along the normal, with the plane's lattice held. Every functional's energy is at r²SCAN's constant normal stress, and counts the work done against that, which is most of the strain's effect, so their agreement on it says little.", "method": "r²SCAN, with plane waves and PAW, in a leaning periodic cell of 12 atoms with no vacuum, and one slip plane in its 22 Å. The learned potential PET-MAD mapped 99 shifts, up to 0.9 Å to either side of the straight path, in the unstrained neutral crystal. It found no route over 4% lower, and r²SCAN's top fell by under 2% when it was shaken and freed sideways. The plane waves faded out smoothly about a cutoff of 390 eV, with Gaussian smearing of 0.05 eV, and energies are taken to zero width. It was relaxed on 6×6×1 k-points, and its energy is on 11×11×1. The DFT code's search for lower electronic states ran on each final structure, and included magnetic ones. HSE06, PBEsol and LDA repeated the highest points and the end as single points on r²SCAN's structures, at 300, 300 and 300 eV. The structures were scaled by 0.996 for PBEsol and 0.986 for LDA, which brings the pure host to that functional's own volume. HSE06 took the coarser mesh, and its energies add r²SCAN's change from that to the finer one. There is no spin–orbit coupling, and no vibration or temperature. Neighbours are listed out to 3.23 Å, or to 1.22 times the nearest one's distance if that is more.", "known_errors": "The energy of slip hasn't been checked against measurements. Cells half as long again moved six curves' tops by 0.3% on average. A search on a wider grid, with about four times the points, found no lower unbroken path for any of 20 curves drawn at random. The effect of strain or of carriers hasn't been checked against measurements.", "doubts": ["Some of these results are doubtful; see the notes after them."], "geometry_r2SCAN": {"vector_in_the_printed_cells_ang": [2.16, 1.247, 0.0], "its_length_ang": 2.494, "gap_between_the_atomic_planes_ang": 0.939}, "straight_path": {"highest_energy_mJ_per_m2": {"r2SCAN": 954, "HSE06": 972, "PBEsol": 931, "LDA": 992}, "its_share_of_the_vector": 0.5, "steepest_slope_r2SCAN_GPa": 12.43, "curve_r2SCAN": {"share_of_the_vector": [0.1, 0.2, 0.3, 0.4, 0.5, 0.6, 0.7, 0.8, 0.9, 1.0], "energy_mJ_per_m2": [156, 455, 724, 894, 954, 902, 738, 474, 178], "restoring_stress_GPa": [10.73, 12.15, 8.9, 4.51, 0.18, -4.21, -8.68, -11.98, -10.61, 0.0], "expansion_along_the_normal_ang": [0.04, 0.13, 0.21, 0.28, 0.3, 0.28, 0.21, 0.14, 0.05, 0.0], "gap_on_the_mesh_eV": [0.65, 0.25, 0.06, 0.01, 0.0, 0.02, 0.09, 0.24, 0.62, 0.91], "shortest_distance_across_the_plane_ang": ["As–In 2.58", "As–In 2.54", "As–In 2.52", "As–In 2.52", "As–In 2.52", "As–In 2.52", "As–In 2.52", "As–In 2.54", "As–In 2.58", "As–In 2.66"]}, "at_the_highest_point_r2SCAN": {"on_the_coarser_mesh_mJ_per_m2": 947, "nearest_inequivalent_atoms": [{"element": "As", "height_ang": -4.25, "neighbours_ang": "3 In at 2.664, 1 In at 2.695", "bader_charge_e": -0.82}, {"element": "In", "height_ang": -3.32, "neighbours_ang": "4 As at 2.664", "bader_charge_e": 0.87}, {"element": "As", "height_ang": -0.65, "neighbours_ang": "2 In at 2.522, 1 In at 2.664", "bader_charge_e": -0.85}, {"element": "In", "height_ang": 0.65, "neighbours_ang": "2 As at 2.522, 1 As at 2.662", "bader_charge_e": 0.81}, {"element": "As", "height_ang": 3.31, "neighbours_ang": "1 In at 2.662, 3 In at 2.667", "bader_charge_e": -0.83}, {"element": "In", "height_ang": 4.26, "neighbours_ang": "3 As at 2.667, 1 As at 2.684", "bader_charge_e": 0.84}], "cell_ang": [[4.32, 0.0, 0.0], [2.16, 3.741, 0.0], [1.08, 0.624, 22.101]], "atoms_ang": ["In 2.160 1.247 0.373", "As 2.160 1.247 3.064", "In 4.320 2.494 4.008", "As 4.320 2.494 6.703", "In 6.480 3.741 7.639", "As 6.480 3.741 10.304", "In 3.240 1.871 11.606", "As 3.240 1.871 14.268", "In 5.400 3.118 15.213", "As 5.400 3.118 17.896", "In 1.080 0.624 18.843", "As 1.080 0.624 21.530"]}}, "perfect_crystal_r2SCAN": {"space_group": "F-43m (216)", "unstrained_cell_to_which_the_indices_refer": {"a_ang": 6.109, "b_ang": 6.109, "c_ang": 6.109, "alpha": 90.0, "beta": 90.0, "gamma": 90.0}, "bulk_modulus_at_fixed_shape_and_sites_GPa": 57, "unstrained_gap_eV": 0.09, "stress_xx_yy_zz_GPa_tension_positive": [0.8, 0.8, 3.0], "atoms": [{"element": "In", "neighbours_ang": "3 As at 2.665, 1 As at 2.694", "bader_charge_e": 0.84}, {"element": "As", "neighbours_ang": "3 In at 2.665, 1 In at 2.694", "bader_charge_e": -0.84}]}, "notes_on_the_results": {"doubts": ["In HSE06 the DFT code warned of gap_may_close. That is a numerical caution on a cell with little or no gap, and not a finding."]}, "run_times": ["r²SCAN relaxation of the perfect crystal, in the DFT code (2 atoms): 10 s on 8 vCPUs (AMD EPYC).", "a search of paths of slip on the learned potential PET-MAD (8 atoms): 16 s on 16 vCPUs (AMD EPYC).", "r²SCAN single points of the perfect crystal, in the DFT code (12 atoms): 56 s on 8 vCPUs (Intel Xeon).", "r²SCAN relaxations and single points along a slip, in the DFT code, 2 runs (12 atoms): 117 to 1,170 s each on 16 vCPUs (Intel Xeon).", "HSE06 single points on r²SCAN's structures, in the DFT code (12 atoms): 220 s on 16 vCPUs (Intel Xeon).", "PBEsol search for the perfect crystal's volume, in the DFT code (2 atoms): 4 s on 8 vCPUs (AMD EPYC).", "PBEsol single points on r²SCAN's structures, in the DFT code (12 atoms): 362 s on 16 vCPUs (Intel Xeon).", "LDA search for the perfect crystal's volume, in the DFT code (2 atoms): 4 s on 8 vCPUs (AMD EPYC).", "LDA single points on r²SCAN's structures, in the DFT code (12 atoms): 50 s on 16 vCPUs (Intel Xeon)."]}